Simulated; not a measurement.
{"series": "Thermal ALD on Pt(111) with NH3", "what_changes": "the metal's precursor", "about": "These values are gathered from the members' own records, and the series may have further members that aren't given here. A pair of members is compared in the methods that have both. The methods disagree on it if two put it in opposite orders, each by more than any stated margin, and it's otherwise too close to tell if one is within that margin. Signs are counted likewise. A percentage is null where the mean size is within the margin. Agreement between methods doesn't show that they're right.", "quantities": [{"quantity": "the lowest temperature at which the film grows, limited or not, in K", "methods_and_checks": ["Our own mean-field simulations of thermal ALD on one face of the film, every 25 °C from 50 to 650 °C, with rate constants from plane-wave DFT: rev-vdW-DF2's structures and vibrations, and each functional's single points. The model has only the film's own surface and buries free carbon only where a quantity says so, so it can miss the decomposition that ends a real window. It assumes that by-products never return, so that an uphill cycle can run, that a dose of Si or B limits itself, and that just one layer of a compound film can react in a cycle, and mixes freely. It also assumes that H and a co-reactant's own species don't crowd the precursor's, though in DFT's layers they do. Many windows rest on that, so a note gives rev-vdW-DF2's value with shared crowding where it differs. Each cycle has its own list of steps, whose choice can change a carbon-bearing precursor's growth hundreds of times, and decide whether there is any. A full layer can jam, since a step's products need their whole size in it, which can give a false lack of growth. Growth can be very sensitive to those sizes: making one residue 7% smaller cut one cycle's a hundredfold, and giving fragments that differ only in H their own sizes, in place of one, moved some onsets by over 200 K, in several functionals alike. Growth counts as the film's where it's near its composition, the precursor doesn't go on depositing with its residues, and no one foreign solid stays favoured, with over one atom a nm² of its foreign elements on the face, through all the doses (in unlimited growth, the precursor's) of the last cycle, or of most of the last ones where they swing. One usually is after some dose, so a real film may be impure. Growth doesn't count as self-limited where a longer dose of the precursor, or of a co-reactant with Al or Zn, was found to raise the deposit steeply, to several layers. All four functionals put every checked deposition from a halide, a carbonyl or RuO4 too far uphill, by about half of its enthalpy's mean size, so a lack of growth, or etching, may be false even where they agree. This model missed our pass mark against published processes (70% of each outcome right, and temperatures within 50 K, better than guessing their median and 75% in order). So did an earlier version, whose cases guided its changes. It ran at its own doses, on flat faces, and is fitted to no case, but wasn't built blind to any. Growth counted, self-limited or not, at any temperature that the paper tried, unless one foreign solid stayed favoured. The figures are rev-vdW-DF2's. Its new cases are too few for a pass. Of 6 processes that grew the metal, it grew it in 3, but all of those are just old cases with one more dose. In 6 that grew an oxide or a nitride, it grew no metal, but nothing else either. For 7 precursors, its temperatures of decomposition were a mean 219 K from the published ones (42% of the absolute temperature; +162 K with its sign), or 120 K (23%; +40 K) if their carbon can become graphite, against 85 K for guessing their median. Many of the published ones are only upper bounds, and one is disputed. On the old cases, which are no test of the changes, it grew the metal in 19 of the 24 that did (RPBE in 4, and rev-vdW-DF2 in 2 if every adsorbate crowds every other), and wrongly in 3 of the 11 that didn't. It was off by 78 K (16%; +58 K) in 18 lowest reported temperatures of growth, against 47 K for guessing, and by 267 K (50%; +255 K) in 8 of decomposition, or 126 K (24%; +37 K) with graphite, against 86 K. Temperatures outside 50 to 650 °C count as those ends, and without graphite 9 of the 15 precursors didn't decompose below 650 °C. Most of the processes that grew the metal burn the ligands of Ru, Rh or Ir, and none confirms the model's growth from a chloride, or of a silicide or an aluminide. The model also missed our pass mark on published processes for Co, Cu, Ni, Pt, W and four nitrides, with no silicide or aluminide among them. They were listed beforehand, but the model was then changed after runs on closely related cycles, and a few weren't calculated. In rev-vdW-DF2 it grew the metal in 13 of 15 that did (7 if every adsorbate crowds every other, and 4 in RPBE), though two of those were only a Cu precursor's own decomposition. The count stayed at 13 until more of nitrogen's steps were added, which made it 14, but that came after these results had been seen, so the gain is no test. It grew the metal in just 2 of 12 more that had been set aside as poorer tests. It grew a conducting nitride in 2 of 10 that did, and only from 450 °C. Of 28 that gave an oxide, another nitride or nothing, it wrongly grew the conductor in 11 (4 with that crowding), and nothing in 14. With O₂ or O₃ as the only co-reactant, all 12 processes of Co, Cu, Ni and W really gave oxides, but it gave the metal in 7. It was off by a mean 122 K (23% of the absolute temperature; +89 K with its sign) in 11 lowest reported temperatures of growth, most of all on the nitrides, against 79 K for guessing their median. In 11 temperatures of decomposition, many only bounds and none on Cu or Ni, it was off by 264 K (51%; +264 K), or 135 K (26%; +84 K) with graphite, against 66 K. Those figures count as 650 °C the 2 that didn't grow below that, and the 7 that didn't decompose (1 with graphite)."], "members": [{"member": "Pt(CH2CHCH2)2", "note": "None up to 923 K in optB88-vdW. Perhaps lower in r²SCAN+rVV10. With shared crowding, none. The cycles already deposit from 323 K in rev-vdW-DF2 (solid C), 323 K in optB88-vdW (solid C) and 473 K in RPBE (solid C), and only the favouring of that solid keeps this from counting. How much of it would form wasn't calculated. At 325 °C rev-vdW-DF2 favours solid C after Pt(CH2CHCH2)2, by 1.38 eV an atom. The model keeps such atoms on top, for another dose to remove, so a real film may be less pure, or that solid. As the precursor lands, a ligand already lets go of much of its hold on the metal, so its binding includes that, and its first barriers aren't those of the whole molecule. Whether a search finds such a form is partly chance, and can make similar precursors' binding differ by over 2 eV. The precursor's carbon has no sink in the model's main runs, so any that stays shuts the face, and limits the growth by assumption. A lack of deposition by the precursor alone, or a window's upper end, is therefore no sign that it's stable. In the other limit, if its carbon can also become graphite with no barrier, which may be too easy, the precursor alone first goes on depositing at 50 °C in rev-vdW-DF2. Growth counts as self-limited at 300 to 325 °C in rev-vdW-DF2; 350 to 400 °C in r²SCAN+rVV10; 250 to 275 °C in optB88-vdW; 650 °C in RPBE, though it's unlimited at a lower temperature. Only thresholds tell the two apart, so it may still rise in step with the dose. ", "rev-vdW-DF2": 598.0, "r²SCAN+rVV10": 323.0, "RPBE": 923.0}, {"member": "Pt(CH3)2(CO)2", "note": "None up to 923 K in rev-vdW-DF2, r²SCAN+rVV10, optB88-vdW and RPBE. The cycles already deposit from 398 K in rev-vdW-DF2 (solid C), 398 K in r²SCAN+rVV10 (solid C), 398 K in optB88-vdW (solid C) and 373 K in RPBE (solid C), and only the favouring of that solid keeps this from counting. How much of it would form wasn't calculated. The precursor's carbon has no sink in the model's main runs, so any that stays shuts the face, and limits the growth by assumption. A lack of deposition by the precursor alone, or a window's upper end, is therefore no sign that it's stable. In the other limit, if its carbon can also become graphite with no barrier, which may be too easy, the precursor alone first goes on depositing at 125 °C in rev-vdW-DF2."}, {"member": "Pt(CH3)2(cod)", "note": "None up to 923 K in RPBE. With shared crowding, none. The cycles already deposit from 623 K in rev-vdW-DF2 (solid C) and 648 K in optB88-vdW (solid C), and only the favouring of that solid keeps this from counting. How much of it would form wasn't calculated. At 400 °C rev-vdW-DF2 favours solid C after Pt(CH3)2(cod), by 1.10 eV an atom. The model keeps such atoms on top, for another dose to remove, so a real film may be less pure, or that solid. As the precursor lands, a ligand already lets go of much of its hold on the metal, so its binding includes that, and its first barriers aren't those of the whole molecule. Whether a search finds such a form is partly chance, and can make similar precursors' binding differ by over 2 eV. The precursor's carbon has no sink in the model's main runs, so any that stays shuts the face, and limits the growth by assumption. A lack of deposition by the precursor alone, or a window's upper end, is therefore no sign that it's stable. In the other limit, if its carbon can also become graphite with no barrier, which may be too easy, the precursor alone first goes on depositing at 450 °C in rev-vdW-DF2.", "rev-vdW-DF2": 673.0, "r²SCAN+rVV10": 623.0, "optB88-vdW": 698.0}, {"member": "Pt(CH3)3Cp", "note": "None up to 923 K in RPBE. With shared crowding, 748 K. The cycles already deposit from 648 K in rev-vdW-DF2 (solid C), and only the favouring of that solid keeps this from counting. How much of it would form wasn't calculated. At 400 °C rev-vdW-DF2 favours solid C after Pt(CH3)3Cp, by 0.96 eV an atom. The model keeps such atoms on top, for another dose to remove, so a real film may be less pure, or that solid. As the precursor lands, a ligand already lets go of much of its hold on the metal, so its binding includes that, and its first barriers aren't those of the whole molecule. Whether a search finds such a form is partly chance, and can make similar precursors' binding differ by over 2 eV. The precursor's carbon has no sink in the model's main runs, so any that stays shuts the face, and limits the growth by assumption. A lack of deposition by the precursor alone, or a window's upper end, is therefore no sign that it's stable. In the other limit, if its carbon can also become graphite with no barrier, which may be too easy, the precursor alone first goes on depositing at 425 °C in rev-vdW-DF2.", "rev-vdW-DF2": 673.0, "r²SCAN+rVV10": 648.0, "optB88-vdW": 698.0}, {"member": "Pt(MeCp)(CH3)3", "note": "None up to 923 K in RPBE. With shared crowding, 773 K. The cycles already deposit from 648 K in rev-vdW-DF2 (solid C) and 598 K in optB88-vdW (solid C), and only the favouring of that solid keeps this from counting. How much of it would form wasn't calculated. The precursor's carbon has no sink in the model's main runs, so any that stays shuts the face, and limits the growth by assumption. A lack of deposition by the precursor alone, or a window's upper end, is therefore no sign that it's stable. In the other limit, if its carbon can also become graphite with no barrier, which may be too easy, the precursor alone first goes on depositing at 425 °C in rev-vdW-DF2. At 450 °C in r²SCAN+rVV10 the cycles don't settle, but swing, and their mean is given. Such swings need the model's uniform layer, and may not be real.", "rev-vdW-DF2": 698.0, "r²SCAN+rVV10": 723.0, "optB88-vdW": 723.0}, {"member": "Pt(PF3)4", "note": "None up to 923 K in RPBE. Perhaps lower in rev-vdW-DF2, r²SCAN+rVV10 and optB88-vdW.", "rev-vdW-DF2": 323.0, "r²SCAN+rVV10": 323.0, "optB88-vdW": 323.0}, {"member": "Pt(acac)2", "note": "None up to 923 K in RPBE. With shared crowding, 698 K. The cycles already deposit from 523 K in rev-vdW-DF2 (solid C), 548 K in r²SCAN+rVV10 (solid C) and 523 K in optB88-vdW (solid C), and only the favouring of that solid keeps this from counting. How much of it would form wasn't calculated. At 350 °C rev-vdW-DF2 favours solid C after Pt(acac)2, by 1.08 eV an atom. The model keeps such atoms on top, for another dose to remove, so a real film may be less pure, or that solid. The precursor's carbon has no sink in the model's main runs, so any that stays shuts the face, and limits the growth by assumption. A lack of deposition by the precursor alone, or a window's upper end, is therefore no sign that it's stable. In the other limit, if its carbon can also become graphite with no barrier, which may be too easy, the precursor alone first goes on depositing at 175 °C in rev-vdW-DF2.", "rev-vdW-DF2": 573.0, "r²SCAN+rVV10": 573.0, "optB88-vdW": 573.0}, {"member": "PtF6", "note": "None up to 923 K in RPBE. With shared crowding, none. At 125 °C rev-vdW-DF2 favours solid PtF5 after PtF6, by 0.21 eV an atom. The model keeps such atoms on top, for another dose to remove, so a real film may be less pure, or that solid. That rate is an upper bound, and the pressure can be several powers of ten off, so any etching, onset or end of growth there is unsure.", "rev-vdW-DF2": 398.0, "r²SCAN+rVV10": 398.0, "optB88-vdW": 373.0}], "agreement": {"margin": 25.0, "all methods but RPBE": {"on_each_member's_sign": {"agree": 7, "disagree": 0}, "on_each_pair's_order": {"agree": 15, "disagree": 1, "too_close_to_tell": 5}}, "all methods": {"on_each_member's_sign": {"agree": 7, "disagree": 0}, "on_each_pair's_order": {"agree": 15, "disagree": 1, "too_close_to_tell": 5}}, "r²SCAN+rVV10 against rev-vdW-DF2": {"on_each_member's_sign": {"agree": 7, "disagree": 0}, "on_each_pair's_order": {"agree": 15, "disagree": 1, "too_close_to_tell": 5}, "mean_difference": -46.4, "mean_absolute_difference_as_percent_of_the_mean_size": 9.5, "mean_absolute_difference_in_changes_between_members_as_percent_of_their_mean_size": 57.7}, "optB88-vdW against rev-vdW-DF2": {"on_each_member's_sign": {"agree": 6, "disagree": 0}, "on_each_pair's_order": {"agree": 12, "disagree": 0, "too_close_to_tell": 3}, "mean_difference": 8.33, "mean_absolute_difference_as_percent_of_the_mean_size": 3.0, "mean_absolute_difference_in_changes_between_members_as_percent_of_their_mean_size": 12.5}}}, {"quantity": "the lowest temperature at which the precursor by itself goes on depositing its metal, or a carbide, nitride, oxide or phosphide of it, in K", "methods_and_checks": ["Our own mean-field simulations of thermal ALD on one face of the film, every 25 °C from 50 to 650 °C, with rate constants from plane-wave DFT: rev-vdW-DF2's structures and vibrations, and each functional's single points. The model has only the film's own surface and buries free carbon only where a quantity says so, so it can miss the decomposition that ends a real window. It assumes that by-products never return, so that an uphill cycle can run, that a dose of Si or B limits itself, and that just one layer of a compound film can react in a cycle, and mixes freely. It also assumes that H and a co-reactant's own species don't crowd the precursor's, though in DFT's layers they do. Many windows rest on that, so a note gives rev-vdW-DF2's value with shared crowding where it differs. Each cycle has its own list of steps, whose choice can change a carbon-bearing precursor's growth hundreds of times, and decide whether there is any. A full layer can jam, since a step's products need their whole size in it, which can give a false lack of growth. Growth can be very sensitive to those sizes: making one residue 7% smaller cut one cycle's a hundredfold, and giving fragments that differ only in H their own sizes, in place of one, moved some onsets by over 200 K, in several functionals alike. Growth counts as the film's where it's near its composition, the precursor doesn't go on depositing with its residues, and no one foreign solid stays favoured, with over one atom a nm² of its foreign elements on the face, through all the doses (in unlimited growth, the precursor's) of the last cycle, or of most of the last ones where they swing. One usually is after some dose, so a real film may be impure. Growth doesn't count as self-limited where a longer dose of the precursor, or of a co-reactant with Al or Zn, was found to raise the deposit steeply, to several layers. All four functionals put every checked deposition from a halide, a carbonyl or RuO4 too far uphill, by about half of its enthalpy's mean size, so a lack of growth, or etching, may be false even where they agree. This model missed our pass mark against published processes (70% of each outcome right, and temperatures within 50 K, better than guessing their median and 75% in order). So did an earlier version, whose cases guided its changes. It ran at its own doses, on flat faces, and is fitted to no case, but wasn't built blind to any. Growth counted, self-limited or not, at any temperature that the paper tried, unless one foreign solid stayed favoured. The figures are rev-vdW-DF2's. Its new cases are too few for a pass. Of 6 processes that grew the metal, it grew it in 3, but all of those are just old cases with one more dose. In 6 that grew an oxide or a nitride, it grew no metal, but nothing else either. For 7 precursors, its temperatures of decomposition were a mean 219 K from the published ones (42% of the absolute temperature; +162 K with its sign), or 120 K (23%; +40 K) if their carbon can become graphite, against 85 K for guessing their median. Many of the published ones are only upper bounds, and one is disputed. On the old cases, which are no test of the changes, it grew the metal in 19 of the 24 that did (RPBE in 4, and rev-vdW-DF2 in 2 if every adsorbate crowds every other), and wrongly in 3 of the 11 that didn't. It was off by 78 K (16%; +58 K) in 18 lowest reported temperatures of growth, against 47 K for guessing, and by 267 K (50%; +255 K) in 8 of decomposition, or 126 K (24%; +37 K) with graphite, against 86 K. Temperatures outside 50 to 650 °C count as those ends, and without graphite 9 of the 15 precursors didn't decompose below 650 °C. Most of the processes that grew the metal burn the ligands of Ru, Rh or Ir, and none confirms the model's growth from a chloride, or of a silicide or an aluminide. The model also missed our pass mark on published processes for Co, Cu, Ni, Pt, W and four nitrides, with no silicide or aluminide among them. They were listed beforehand, but the model was then changed after runs on closely related cycles, and a few weren't calculated. In rev-vdW-DF2 it grew the metal in 13 of 15 that did (7 if every adsorbate crowds every other, and 4 in RPBE), though two of those were only a Cu precursor's own decomposition. The count stayed at 13 until more of nitrogen's steps were added, which made it 14, but that came after these results had been seen, so the gain is no test. It grew the metal in just 2 of 12 more that had been set aside as poorer tests. It grew a conducting nitride in 2 of 10 that did, and only from 450 °C. Of 28 that gave an oxide, another nitride or nothing, it wrongly grew the conductor in 11 (4 with that crowding), and nothing in 14. With O₂ or O₃ as the only co-reactant, all 12 processes of Co, Cu, Ni and W really gave oxides, but it gave the metal in 7. It was off by a mean 122 K (23% of the absolute temperature; +89 K with its sign) in 11 lowest reported temperatures of growth, most of all on the nitrides, against 79 K for guessing their median. In 11 temperatures of decomposition, many only bounds and none on Cu or Ni, it was off by 264 K (51%; +264 K), or 135 K (26%; +84 K) with graphite, against 66 K. Those figures count as 650 °C the 2 that didn't grow below that, and the 7 that didn't decompose (1 with graphite)."], "members": [{"member": "Pt(CH2CHCH2)2", "note": "Perhaps lower in rev-vdW-DF2, r²SCAN+rVV10 and optB88-vdW. As the precursor lands, a ligand already lets go of much of its hold on the metal, so its binding includes that, and its first barriers aren't those of the whole molecule. Whether a search finds such a form is partly chance, and can make similar precursors' binding differ by over 2 eV. The precursor's carbon has no sink in the model's main runs, so any that stays shuts the face, and limits the growth by assumption. A lack of deposition by the precursor alone, or a window's upper end, is therefore no sign that it's stable. In the other limit, if its carbon can also become graphite with no barrier, which may be too easy, the precursor alone first goes on depositing at 50 °C in rev-vdW-DF2.", "rev-vdW-DF2": 323.0, "r²SCAN+rVV10": 323.0, "optB88-vdW": 323.0, "RPBE": 473.0}, {"member": "Pt(CH3)2(CO)2", "note": "With shared crowding, 473 K. The precursor's carbon has no sink in the model's main runs, so any that stays shuts the face, and limits the growth by assumption. A lack of deposition by the precursor alone, or a window's upper end, is therefore no sign that it's stable. In the other limit, if its carbon can also become graphite with no barrier, which may be too easy, the precursor alone first goes on depositing at 125 °C in rev-vdW-DF2.", "rev-vdW-DF2": 398.0, "r²SCAN+rVV10": 398.0, "optB88-vdW": 398.0, "RPBE": 398.0}, {"member": "Pt(CH3)2(cod)", "note": "No temperature can be given in rev-vdW-DF2, r²SCAN+rVV10, optB88-vdW and RPBE. As the precursor lands, a ligand already lets go of much of its hold on the metal, so its binding includes that, and its first barriers aren't those of the whole molecule. Whether a search finds such a form is partly chance, and can make similar precursors' binding differ by over 2 eV. The precursor's carbon has no sink in the model's main runs, so any that stays shuts the face, and limits the growth by assumption. A lack of deposition by the precursor alone, or a window's upper end, is therefore no sign that it's stable. In the other limit, if its carbon can also become graphite with no barrier, which may be too easy, the precursor alone first goes on depositing at 450 °C in rev-vdW-DF2."}, {"member": "Pt(CH3)3Cp", "note": "No temperature can be given in rev-vdW-DF2, r²SCAN+rVV10 and RPBE. As the precursor lands, a ligand already lets go of much of its hold on the metal, so its binding includes that, and its first barriers aren't those of the whole molecule. Whether a search finds such a form is partly chance, and can make similar precursors' binding differ by over 2 eV. The precursor's carbon has no sink in the model's main runs, so any that stays shuts the face, and limits the growth by assumption. A lack of deposition by the precursor alone, or a window's upper end, is therefore no sign that it's stable. In the other limit, if its carbon can also become graphite with no barrier, which may be too easy, the precursor alone first goes on depositing at 425 °C in rev-vdW-DF2.", "optB88-vdW": 923.0}, {"member": "Pt(MeCp)(CH3)3", "note": "No temperature can be given in rev-vdW-DF2, r²SCAN+rVV10 and RPBE. The precursor's carbon has no sink in the model's main runs, so any that stays shuts the face, and limits the growth by assumption. A lack of deposition by the precursor alone, or a window's upper end, is therefore no sign that it's stable. In the other limit, if its carbon can also become graphite with no barrier, which may be too easy, the precursor alone first goes on depositing at 425 °C in rev-vdW-DF2.", "optB88-vdW": 923.0}, {"member": "Pt(PF3)4", "note": "None up to 923 K in RPBE. Perhaps lower in rev-vdW-DF2, r²SCAN+rVV10 and optB88-vdW.", "rev-vdW-DF2": 323.0, "r²SCAN+rVV10": 323.0, "optB88-vdW": 323.0}, {"member": "Pt(acac)2", "note": "No temperature can be given in rev-vdW-DF2 and RPBE. The precursor's carbon has no sink in the model's main runs, so any that stays shuts the face, and limits the growth by assumption. A lack of deposition by the precursor alone, or a window's upper end, is therefore no sign that it's stable. In the other limit, if its carbon can also become graphite with no barrier, which may be too easy, the precursor alone first goes on depositing at 175 °C in rev-vdW-DF2.", "r²SCAN+rVV10": 673.0, "optB88-vdW": 598.0}, {"member": "PtF6", "note": "None up to 923 K in rev-vdW-DF2, r²SCAN+rVV10, optB88-vdW and RPBE. PtF4 leaves as fast as its vapour pressure in the model allows at 50 to 75 °C in rev-vdW-DF2; 175 °C in r²SCAN+rVV10; 125 °C in optB88-vdW. That rate is an upper bound, and the pressure can be several powers of ten off, so any etching, onset or end of growth there is unsure."}], "agreement": {"margin": 25.0, "all methods but RPBE": {"on_each_member's_sign": {"agree": 4, "disagree": 0}, "on_each_pair's_order": {"agree": 5, "disagree": 0, "too_close_to_tell": 1}}, "all methods": {"on_each_member's_sign": {"agree": 4, "disagree": 0}, "on_each_pair's_order": {"agree": 4, "disagree": 1, "too_close_to_tell": 1}}, "r²SCAN+rVV10 against optB88-vdW": {"on_each_member's_sign": {"agree": 4, "disagree": 0}, "on_each_pair's_order": {"agree": 5, "disagree": 0, "too_close_to_tell": 1}, "mean_difference": 18.8, "mean_absolute_difference_as_percent_of_the_mean_size": 4.6, "mean_absolute_difference_in_changes_between_members_as_percent_of_their_mean_size": 25.0}, "rev-vdW-DF2 against optB88-vdW": {"on_each_member's_sign": {"agree": 3, "disagree": 0}, "on_each_pair's_order": {"agree": 2, "disagree": 0, "too_close_to_tell": 1}, "mean_difference": 0.0, "mean_absolute_difference_as_percent_of_the_mean_size": 0.0, "mean_absolute_difference_in_changes_between_members_as_percent_of_their_mean_size": 0.0}, "RPBE against optB88-vdW": {"on_each_member's_sign": {"agree": 2, "disagree": 0}, "on_each_pair's_order": {"agree": 0, "disagree": 1}, "mean_difference": 75.0, "mean_absolute_difference_as_percent_of_the_mean_size": 20.8, "mean_absolute_difference_in_changes_between_members_as_percent_of_their_mean_size": 200.0}}}, {"quantity": "the lowest temperature at which one dose of the precursor by itself leaves a C atom a nm² in broken ligands, in K", "methods_and_checks": ["Our own mean-field simulations of thermal ALD on one face of the film, every 25 °C from 50 to 650 °C, with rate constants from plane-wave DFT: rev-vdW-DF2's structures and vibrations, and each functional's single points. The model has only the film's own surface and buries free carbon only where a quantity says so, so it can miss the decomposition that ends a real window. It assumes that by-products never return, so that an uphill cycle can run, that a dose of Si or B limits itself, and that just one layer of a compound film can react in a cycle, and mixes freely. It also assumes that H and a co-reactant's own species don't crowd the precursor's, though in DFT's layers they do. Many windows rest on that, so a note gives rev-vdW-DF2's value with shared crowding where it differs. Each cycle has its own list of steps, whose choice can change a carbon-bearing precursor's growth hundreds of times, and decide whether there is any. A full layer can jam, since a step's products need their whole size in it, which can give a false lack of growth. Growth can be very sensitive to those sizes: making one residue 7% smaller cut one cycle's a hundredfold, and giving fragments that differ only in H their own sizes, in place of one, moved some onsets by over 200 K, in several functionals alike. Growth counts as the film's where it's near its composition, the precursor doesn't go on depositing with its residues, and no one foreign solid stays favoured, with over one atom a nm² of its foreign elements on the face, through all the doses (in unlimited growth, the precursor's) of the last cycle, or of most of the last ones where they swing. One usually is after some dose, so a real film may be impure. Growth doesn't count as self-limited where a longer dose of the precursor, or of a co-reactant with Al or Zn, was found to raise the deposit steeply, to several layers. All four functionals put every checked deposition from a halide, a carbonyl or RuO4 too far uphill, by about half of its enthalpy's mean size, so a lack of growth, or etching, may be false even where they agree. This model missed our pass mark against published processes (70% of each outcome right, and temperatures within 50 K, better than guessing their median and 75% in order). So did an earlier version, whose cases guided its changes. It ran at its own doses, on flat faces, and is fitted to no case, but wasn't built blind to any. Growth counted, self-limited or not, at any temperature that the paper tried, unless one foreign solid stayed favoured. The figures are rev-vdW-DF2's. Its new cases are too few for a pass. Of 6 processes that grew the metal, it grew it in 3, but all of those are just old cases with one more dose. In 6 that grew an oxide or a nitride, it grew no metal, but nothing else either. For 7 precursors, its temperatures of decomposition were a mean 219 K from the published ones (42% of the absolute temperature; +162 K with its sign), or 120 K (23%; +40 K) if their carbon can become graphite, against 85 K for guessing their median. Many of the published ones are only upper bounds, and one is disputed. On the old cases, which are no test of the changes, it grew the metal in 19 of the 24 that did (RPBE in 4, and rev-vdW-DF2 in 2 if every adsorbate crowds every other), and wrongly in 3 of the 11 that didn't. It was off by 78 K (16%; +58 K) in 18 lowest reported temperatures of growth, against 47 K for guessing, and by 267 K (50%; +255 K) in 8 of decomposition, or 126 K (24%; +37 K) with graphite, against 86 K. Temperatures outside 50 to 650 °C count as those ends, and without graphite 9 of the 15 precursors didn't decompose below 650 °C. Most of the processes that grew the metal burn the ligands of Ru, Rh or Ir, and none confirms the model's growth from a chloride, or of a silicide or an aluminide. The model also missed our pass mark on published processes for Co, Cu, Ni, Pt, W and four nitrides, with no silicide or aluminide among them. They were listed beforehand, but the model was then changed after runs on closely related cycles, and a few weren't calculated. In rev-vdW-DF2 it grew the metal in 13 of 15 that did (7 if every adsorbate crowds every other, and 4 in RPBE), though two of those were only a Cu precursor's own decomposition. The count stayed at 13 until more of nitrogen's steps were added, which made it 14, but that came after these results had been seen, so the gain is no test. It grew the metal in just 2 of 12 more that had been set aside as poorer tests. It grew a conducting nitride in 2 of 10 that did, and only from 450 °C. Of 28 that gave an oxide, another nitride or nothing, it wrongly grew the conductor in 11 (4 with that crowding), and nothing in 14. With O₂ or O₃ as the only co-reactant, all 12 processes of Co, Cu, Ni and W really gave oxides, but it gave the metal in 7. It was off by a mean 122 K (23% of the absolute temperature; +89 K with its sign) in 11 lowest reported temperatures of growth, most of all on the nitrides, against 79 K for guessing their median. In 11 temperatures of decomposition, many only bounds and none on Cu or Ni, it was off by 264 K (51%; +264 K), or 135 K (26%; +84 K) with graphite, against 66 K. Those figures count as 650 °C the 2 that didn't grow below that, and the 7 that didn't decompose (1 with graphite)."], "members": [{"member": "Pt(CH2CHCH2)2", "note": "Perhaps lower in rev-vdW-DF2, r²SCAN+rVV10 and optB88-vdW. As the precursor lands, a ligand already lets go of much of its hold on the metal, so its binding includes that, and its first barriers aren't those of the whole molecule. Whether a search finds such a form is partly chance, and can make similar precursors' binding differ by over 2 eV. The precursor's carbon has no sink in the model's main runs, so any that stays shuts the face, and limits the growth by assumption. A lack of deposition by the precursor alone, or a window's upper end, is therefore no sign that it's stable. In the other limit, if its carbon can also become graphite with no barrier, which may be too easy, the precursor alone first goes on depositing at 50 °C in rev-vdW-DF2.", "rev-vdW-DF2": 323.0, "r²SCAN+rVV10": 323.0, "optB88-vdW": 323.0, "RPBE": 348.0}, {"member": "Pt(CH3)2(CO)2", "note": "Perhaps lower in rev-vdW-DF2, r²SCAN+rVV10, optB88-vdW and RPBE. The precursor's carbon has no sink in the model's main runs, so any that stays shuts the face, and limits the growth by assumption. A lack of deposition by the precursor alone, or a window's upper end, is therefore no sign that it's stable. In the other limit, if its carbon can also become graphite with no barrier, which may be too easy, the precursor alone first goes on depositing at 125 °C in rev-vdW-DF2.", "rev-vdW-DF2": 323.0, "r²SCAN+rVV10": 323.0, "optB88-vdW": 323.0, "RPBE": 323.0}, {"member": "Pt(CH3)2(cod)", "note": "None up to 923 K in RPBE. Perhaps lower in rev-vdW-DF2, r²SCAN+rVV10 and optB88-vdW. As the precursor lands, a ligand already lets go of much of its hold on the metal, so its binding includes that, and its first barriers aren't those of the whole molecule. Whether a search finds such a form is partly chance, and can make similar precursors' binding differ by over 2 eV. The precursor's carbon has no sink in the model's main runs, so any that stays shuts the face, and limits the growth by assumption. A lack of deposition by the precursor alone, or a window's upper end, is therefore no sign that it's stable. In the other limit, if its carbon can also become graphite with no barrier, which may be too easy, the precursor alone first goes on depositing at 450 °C in rev-vdW-DF2.", "rev-vdW-DF2": 323.0, "r²SCAN+rVV10": 323.0, "optB88-vdW": 323.0}, {"member": "Pt(CH3)3Cp", "note": "None up to 923 K in RPBE. Perhaps lower in rev-vdW-DF2, r²SCAN+rVV10 and optB88-vdW. As the precursor lands, a ligand already lets go of much of its hold on the metal, so its binding includes that, and its first barriers aren't those of the whole molecule. Whether a search finds such a form is partly chance, and can make similar precursors' binding differ by over 2 eV. The precursor's carbon has no sink in the model's main runs, so any that stays shuts the face, and limits the growth by assumption. A lack of deposition by the precursor alone, or a window's upper end, is therefore no sign that it's stable. In the other limit, if its carbon can also become graphite with no barrier, which may be too easy, the precursor alone first goes on depositing at 425 °C in rev-vdW-DF2.", "rev-vdW-DF2": 323.0, "r²SCAN+rVV10": 323.0, "optB88-vdW": 323.0}, {"member": "Pt(MeCp)(CH3)3", "note": "None up to 923 K in RPBE. Perhaps lower in rev-vdW-DF2, r²SCAN+rVV10 and optB88-vdW. The precursor's carbon has no sink in the model's main runs, so any that stays shuts the face, and limits the growth by assumption. A lack of deposition by the precursor alone, or a window's upper end, is therefore no sign that it's stable. In the other limit, if its carbon can also become graphite with no barrier, which may be too easy, the precursor alone first goes on depositing at 425 °C in rev-vdW-DF2.", "rev-vdW-DF2": 323.0, "r²SCAN+rVV10": 323.0, "optB88-vdW": 323.0}, {"member": "Pt(acac)2", "note": "None up to 923 K in RPBE. Perhaps lower in rev-vdW-DF2, r²SCAN+rVV10 and optB88-vdW. The precursor's carbon has no sink in the model's main runs, so any that stays shuts the face, and limits the growth by assumption. A lack of deposition by the precursor alone, or a window's upper end, is therefore no sign that it's stable. In the other limit, if its carbon can also become graphite with no barrier, which may be too easy, the precursor alone first goes on depositing at 175 °C in rev-vdW-DF2.", "rev-vdW-DF2": 323.0, "r²SCAN+rVV10": 323.0, "optB88-vdW": 323.0}], "agreement": {"margin": 25.0, "all methods but RPBE": {"on_each_member's_sign": {"agree": 6, "disagree": 0}, "on_each_pair's_order": {"agree": 0, "disagree": 0, "too_close_to_tell": 15}}, "all methods": {"on_each_member's_sign": {"agree": 6, "disagree": 0}, "on_each_pair's_order": {"agree": 0, "disagree": 0, "too_close_to_tell": 15}}, "r²SCAN+rVV10 against rev-vdW-DF2": {"on_each_member's_sign": {"agree": 6, "disagree": 0}, "on_each_pair's_order": {"agree": 0, "disagree": 0, "too_close_to_tell": 15}, "mean_difference": 0.0, "mean_absolute_difference_as_percent_of_the_mean_size": 0.0, "mean_absolute_difference_in_changes_between_members_as_percent_of_their_mean_size": null}, "optB88-vdW against rev-vdW-DF2": {"on_each_member's_sign": {"agree": 6, "disagree": 0}, "on_each_pair's_order": {"agree": 0, "disagree": 0, "too_close_to_tell": 15}, "mean_difference": 0.0, "mean_absolute_difference_as_percent_of_the_mean_size": 0.0, "mean_absolute_difference_in_changes_between_members_as_percent_of_their_mean_size": null}, "RPBE against rev-vdW-DF2": {"on_each_member's_sign": {"agree": 2, "disagree": 0}, "on_each_pair's_order": {"agree": 0, "disagree": 0, "too_close_to_tell": 1}, "mean_difference": 12.5, "mean_absolute_difference_as_percent_of_the_mean_size": 3.9, "mean_absolute_difference_in_changes_between_members_as_percent_of_their_mean_size": null}}}, {"quantity": "the lowest temperature at which the precursor by itself goes on depositing if its carbon can also become graphite with no barrier, in K", "methods_and_checks": ["Our own mean-field simulations of thermal ALD on one face of the film, every 25 °C from 50 to 650 °C, with rate constants from plane-wave DFT: rev-vdW-DF2's structures and vibrations, and each functional's single points. The model has only the film's own surface and buries free carbon only where a quantity says so, so it can miss the decomposition that ends a real window. It assumes that by-products never return, so that an uphill cycle can run, that a dose of Si or B limits itself, and that just one layer of a compound film can react in a cycle, and mixes freely. It also assumes that H and a co-reactant's own species don't crowd the precursor's, though in DFT's layers they do. Many windows rest on that, so a note gives rev-vdW-DF2's value with shared crowding where it differs. Each cycle has its own list of steps, whose choice can change a carbon-bearing precursor's growth hundreds of times, and decide whether there is any. A full layer can jam, since a step's products need their whole size in it, which can give a false lack of growth. Growth can be very sensitive to those sizes: making one residue 7% smaller cut one cycle's a hundredfold, and giving fragments that differ only in H their own sizes, in place of one, moved some onsets by over 200 K, in several functionals alike. Growth counts as the film's where it's near its composition, the precursor doesn't go on depositing with its residues, and no one foreign solid stays favoured, with over one atom a nm² of its foreign elements on the face, through all the doses (in unlimited growth, the precursor's) of the last cycle, or of most of the last ones where they swing. One usually is after some dose, so a real film may be impure. Growth doesn't count as self-limited where a longer dose of the precursor, or of a co-reactant with Al or Zn, was found to raise the deposit steeply, to several layers. All four functionals put every checked deposition from a halide, a carbonyl or RuO4 too far uphill, by about half of its enthalpy's mean size, so a lack of growth, or etching, may be false even where they agree. This model missed our pass mark against published processes (70% of each outcome right, and temperatures within 50 K, better than guessing their median and 75% in order). So did an earlier version, whose cases guided its changes. It ran at its own doses, on flat faces, and is fitted to no case, but wasn't built blind to any. Growth counted, self-limited or not, at any temperature that the paper tried, unless one foreign solid stayed favoured. The figures are rev-vdW-DF2's. Its new cases are too few for a pass. Of 6 processes that grew the metal, it grew it in 3, but all of those are just old cases with one more dose. In 6 that grew an oxide or a nitride, it grew no metal, but nothing else either. For 7 precursors, its temperatures of decomposition were a mean 219 K from the published ones (42% of the absolute temperature; +162 K with its sign), or 120 K (23%; +40 K) if their carbon can become graphite, against 85 K for guessing their median. Many of the published ones are only upper bounds, and one is disputed. On the old cases, which are no test of the changes, it grew the metal in 19 of the 24 that did (RPBE in 4, and rev-vdW-DF2 in 2 if every adsorbate crowds every other), and wrongly in 3 of the 11 that didn't. It was off by 78 K (16%; +58 K) in 18 lowest reported temperatures of growth, against 47 K for guessing, and by 267 K (50%; +255 K) in 8 of decomposition, or 126 K (24%; +37 K) with graphite, against 86 K. Temperatures outside 50 to 650 °C count as those ends, and without graphite 9 of the 15 precursors didn't decompose below 650 °C. Most of the processes that grew the metal burn the ligands of Ru, Rh or Ir, and none confirms the model's growth from a chloride, or of a silicide or an aluminide. The model also missed our pass mark on published processes for Co, Cu, Ni, Pt, W and four nitrides, with no silicide or aluminide among them. They were listed beforehand, but the model was then changed after runs on closely related cycles, and a few weren't calculated. In rev-vdW-DF2 it grew the metal in 13 of 15 that did (7 if every adsorbate crowds every other, and 4 in RPBE), though two of those were only a Cu precursor's own decomposition. The count stayed at 13 until more of nitrogen's steps were added, which made it 14, but that came after these results had been seen, so the gain is no test. It grew the metal in just 2 of 12 more that had been set aside as poorer tests. It grew a conducting nitride in 2 of 10 that did, and only from 450 °C. Of 28 that gave an oxide, another nitride or nothing, it wrongly grew the conductor in 11 (4 with that crowding), and nothing in 14. With O₂ or O₃ as the only co-reactant, all 12 processes of Co, Cu, Ni and W really gave oxides, but it gave the metal in 7. It was off by a mean 122 K (23% of the absolute temperature; +89 K with its sign) in 11 lowest reported temperatures of growth, most of all on the nitrides, against 79 K for guessing their median. In 11 temperatures of decomposition, many only bounds and none on Cu or Ni, it was off by 264 K (51%; +264 K), or 135 K (26%; +84 K) with graphite, against 66 K. Those figures count as 650 °C the 2 that didn't grow below that, and the 7 that didn't decompose (1 with graphite)."], "members": [{"member": "Pt(CH2CHCH2)2", "note": "Perhaps lower in rev-vdW-DF2, r²SCAN+rVV10 and optB88-vdW. As the precursor lands, a ligand already lets go of much of its hold on the metal, so its binding includes that, and its first barriers aren't those of the whole molecule. Whether a search finds such a form is partly chance, and can make similar precursors' binding differ by over 2 eV. The precursor's carbon has no sink in the model's main runs, so any that stays shuts the face, and limits the growth by assumption. A lack of deposition by the precursor alone, or a window's upper end, is therefore no sign that it's stable. In the other limit, if its carbon can also become graphite with no barrier, which may be too easy, the precursor alone first goes on depositing at 50 °C in rev-vdW-DF2.", "rev-vdW-DF2": 323.0, "r²SCAN+rVV10": 323.0, "optB88-vdW": 323.0, "RPBE": 473.0}, {"member": "Pt(CH3)2(CO)2", "note": "With shared crowding, 473 K. The precursor's carbon has no sink in the model's main runs, so any that stays shuts the face, and limits the growth by assumption. A lack of deposition by the precursor alone, or a window's upper end, is therefore no sign that it's stable. In the other limit, if its carbon can also become graphite with no barrier, which may be too easy, the precursor alone first goes on depositing at 125 °C in rev-vdW-DF2.", "rev-vdW-DF2": 398.0, "r²SCAN+rVV10": 398.0, "optB88-vdW": 398.0, "RPBE": 398.0}, {"member": "Pt(CH3)2(cod)", "note": "No temperature can be given in RPBE. With shared crowding, 673 K. As the precursor lands, a ligand already lets go of much of its hold on the metal, so its binding includes that, and its first barriers aren't those of the whole molecule. Whether a search finds such a form is partly chance, and can make similar precursors' binding differ by over 2 eV. The precursor's carbon has no sink in the model's main runs, so any that stays shuts the face, and limits the growth by assumption. A lack of deposition by the precursor alone, or a window's upper end, is therefore no sign that it's stable. In the other limit, if its carbon can also become graphite with no barrier, which may be too easy, the precursor alone first goes on depositing at 450 °C in rev-vdW-DF2.", "rev-vdW-DF2": 723.0, "r²SCAN+rVV10": 773.0, "optB88-vdW": 673.0}, {"member": "Pt(CH3)3Cp", "note": "No temperature can be given in RPBE. With shared crowding, 723 K. As the precursor lands, a ligand already lets go of much of its hold on the metal, so its binding includes that, and its first barriers aren't those of the whole molecule. Whether a search finds such a form is partly chance, and can make similar precursors' binding differ by over 2 eV. The precursor's carbon has no sink in the model's main runs, so any that stays shuts the face, and limits the growth by assumption. A lack of deposition by the precursor alone, or a window's upper end, is therefore no sign that it's stable. In the other limit, if its carbon can also become graphite with no barrier, which may be too easy, the precursor alone first goes on depositing at 425 °C in rev-vdW-DF2.", "rev-vdW-DF2": 698.0, "r²SCAN+rVV10": 773.0, "optB88-vdW": 698.0}, {"member": "Pt(MeCp)(CH3)3", "note": "No temperature can be given in RPBE. With shared crowding, 673 K. The precursor's carbon has no sink in the model's main runs, so any that stays shuts the face, and limits the growth by assumption. A lack of deposition by the precursor alone, or a window's upper end, is therefore no sign that it's stable. In the other limit, if its carbon can also become graphite with no barrier, which may be too easy, the precursor alone first goes on depositing at 425 °C in rev-vdW-DF2.", "rev-vdW-DF2": 698.0, "r²SCAN+rVV10": 748.0, "optB88-vdW": 498.0}, {"member": "Pt(acac)2", "note": "No temperature can be given in RPBE. With shared crowding, 473 K. The precursor's carbon has no sink in the model's main runs, so any that stays shuts the face, and limits the growth by assumption. A lack of deposition by the precursor alone, or a window's upper end, is therefore no sign that it's stable. In the other limit, if its carbon can also become graphite with no barrier, which may be too easy, the precursor alone first goes on depositing at 175 °C in rev-vdW-DF2.", "rev-vdW-DF2": 448.0, "r²SCAN+rVV10": 423.0, "optB88-vdW": 473.0}], "agreement": {"margin": 25.0, "all methods but RPBE": {"on_each_member's_sign": {"agree": 6, "disagree": 0}, "on_each_pair's_order": {"agree": 10, "disagree": 0, "too_close_to_tell": 5}}, "all methods": {"on_each_member's_sign": {"agree": 6, "disagree": 0}, "on_each_pair's_order": {"agree": 9, "disagree": 1, "too_close_to_tell": 5}}, "r²SCAN+rVV10 against rev-vdW-DF2": {"on_each_member's_sign": {"agree": 6, "disagree": 0}, "on_each_pair's_order": {"agree": 11, "disagree": 0, "too_close_to_tell": 4}, "mean_difference": 25.0, "mean_absolute_difference_as_percent_of_the_mean_size": 6.1, "mean_absolute_difference_in_changes_between_members_as_percent_of_their_mean_size": 22.2}, "optB88-vdW against rev-vdW-DF2": {"on_each_member's_sign": {"agree": 6, "disagree": 0}, "on_each_pair's_order": {"agree": 11, "disagree": 0, "too_close_to_tell": 4}, "mean_difference": -37.5, "mean_absolute_difference_as_percent_of_the_mean_size": 8.4, "mean_absolute_difference_in_changes_between_members_as_percent_of_their_mean_size": 40.5}, "RPBE against rev-vdW-DF2": {"on_each_member's_sign": {"agree": 2, "disagree": 0}, "on_each_pair's_order": {"agree": 0, "disagree": 1}, "mean_difference": 75.0, "mean_absolute_difference_as_percent_of_the_mean_size": 20.8, "mean_absolute_difference_in_changes_between_members_as_percent_of_their_mean_size": 200.0}}}, {"quantity": "the width of the film's window of self-limited growth up to 400 °C, in K (25 for each temperature in it)", "methods_and_checks": ["Our own mean-field simulations of thermal ALD on one face of the film, every 25 °C from 50 to 650 °C, with rate constants from plane-wave DFT: rev-vdW-DF2's structures and vibrations, and each functional's single points. The model has only the film's own surface and buries free carbon only where a quantity says so, so it can miss the decomposition that ends a real window. It assumes that by-products never return, so that an uphill cycle can run, that a dose of Si or B limits itself, and that just one layer of a compound film can react in a cycle, and mixes freely. It also assumes that H and a co-reactant's own species don't crowd the precursor's, though in DFT's layers they do. Many windows rest on that, so a note gives rev-vdW-DF2's value with shared crowding where it differs. Each cycle has its own list of steps, whose choice can change a carbon-bearing precursor's growth hundreds of times, and decide whether there is any. A full layer can jam, since a step's products need their whole size in it, which can give a false lack of growth. Growth can be very sensitive to those sizes: making one residue 7% smaller cut one cycle's a hundredfold, and giving fragments that differ only in H their own sizes, in place of one, moved some onsets by over 200 K, in several functionals alike. Growth counts as the film's where it's near its composition, the precursor doesn't go on depositing with its residues, and no one foreign solid stays favoured, with over one atom a nm² of its foreign elements on the face, through all the doses (in unlimited growth, the precursor's) of the last cycle, or of most of the last ones where they swing. One usually is after some dose, so a real film may be impure. Growth doesn't count as self-limited where a longer dose of the precursor, or of a co-reactant with Al or Zn, was found to raise the deposit steeply, to several layers. All four functionals put every checked deposition from a halide, a carbonyl or RuO4 too far uphill, by about half of its enthalpy's mean size, so a lack of growth, or etching, may be false even where they agree. This model missed our pass mark against published processes (70% of each outcome right, and temperatures within 50 K, better than guessing their median and 75% in order). So did an earlier version, whose cases guided its changes. It ran at its own doses, on flat faces, and is fitted to no case, but wasn't built blind to any. Growth counted, self-limited or not, at any temperature that the paper tried, unless one foreign solid stayed favoured. The figures are rev-vdW-DF2's. Its new cases are too few for a pass. Of 6 processes that grew the metal, it grew it in 3, but all of those are just old cases with one more dose. In 6 that grew an oxide or a nitride, it grew no metal, but nothing else either. For 7 precursors, its temperatures of decomposition were a mean 219 K from the published ones (42% of the absolute temperature; +162 K with its sign), or 120 K (23%; +40 K) if their carbon can become graphite, against 85 K for guessing their median. Many of the published ones are only upper bounds, and one is disputed. On the old cases, which are no test of the changes, it grew the metal in 19 of the 24 that did (RPBE in 4, and rev-vdW-DF2 in 2 if every adsorbate crowds every other), and wrongly in 3 of the 11 that didn't. It was off by 78 K (16%; +58 K) in 18 lowest reported temperatures of growth, against 47 K for guessing, and by 267 K (50%; +255 K) in 8 of decomposition, or 126 K (24%; +37 K) with graphite, against 86 K. Temperatures outside 50 to 650 °C count as those ends, and without graphite 9 of the 15 precursors didn't decompose below 650 °C. Most of the processes that grew the metal burn the ligands of Ru, Rh or Ir, and none confirms the model's growth from a chloride, or of a silicide or an aluminide. The model also missed our pass mark on published processes for Co, Cu, Ni, Pt, W and four nitrides, with no silicide or aluminide among them. They were listed beforehand, but the model was then changed after runs on closely related cycles, and a few weren't calculated. In rev-vdW-DF2 it grew the metal in 13 of 15 that did (7 if every adsorbate crowds every other, and 4 in RPBE), though two of those were only a Cu precursor's own decomposition. The count stayed at 13 until more of nitrogen's steps were added, which made it 14, but that came after these results had been seen, so the gain is no test. It grew the metal in just 2 of 12 more that had been set aside as poorer tests. It grew a conducting nitride in 2 of 10 that did, and only from 450 °C. Of 28 that gave an oxide, another nitride or nothing, it wrongly grew the conductor in 11 (4 with that crowding), and nothing in 14. With O₂ or O₃ as the only co-reactant, all 12 processes of Co, Cu, Ni and W really gave oxides, but it gave the metal in 7. It was off by a mean 122 K (23% of the absolute temperature; +89 K with its sign) in 11 lowest reported temperatures of growth, most of all on the nitrides, against 79 K for guessing their median. In 11 temperatures of decomposition, many only bounds and none on Cu or Ni, it was off by 264 K (51%; +264 K), or 135 K (26%; +84 K) with graphite, against 66 K. Those figures count as 650 °C the 2 that didn't grow below that, and the 7 that didn't decompose (1 with graphite)."], "members": [{"member": "Pt(CH2CHCH2)2", "note": "With shared crowding, 0 K. The precursor's own deposition leaves 0 K of rev-vdW-DF2's window if its carbon can also become graphite with no barrier. At 325 °C rev-vdW-DF2 favours solid C after Pt(CH2CHCH2)2, by 1.38 eV an atom. The model keeps such atoms on top, for another dose to remove, so a real film may be less pure, or that solid. As the precursor lands, a ligand already lets go of much of its hold on the metal, so its binding includes that, and its first barriers aren't those of the whole molecule. Whether a search finds such a form is partly chance, and can make similar precursors' binding differ by over 2 eV. The precursor's carbon has no sink in the model's main runs, so any that stays shuts the face, and limits the growth by assumption. A lack of deposition by the precursor alone, or a window's upper end, is therefore no sign that it's stable. In the other limit, if its carbon can also become graphite with no barrier, which may be too easy, the precursor alone first goes on depositing at 50 °C in rev-vdW-DF2. Growth counts as self-limited at 300 to 325 °C in rev-vdW-DF2; 350 to 400 °C in r²SCAN+rVV10; 250 to 275 °C in optB88-vdW; 650 °C in RPBE, though it's unlimited at a lower temperature. Only thresholds tell the two apart, so it may still rise in step with the dose. ", "rev-vdW-DF2": 25.0, "r²SCAN+rVV10": 25.0, "optB88-vdW": 0.0, "RPBE": 0.0}, {"member": "Pt(CH3)2(CO)2", "note": "The precursor's carbon has no sink in the model's main runs, so any that stays shuts the face, and limits the growth by assumption. A lack of deposition by the precursor alone, or a window's upper end, is therefore no sign that it's stable. In the other limit, if its carbon can also become graphite with no barrier, which may be too easy, the precursor alone first goes on depositing at 125 °C in rev-vdW-DF2.", "rev-vdW-DF2": 0.0, "r²SCAN+rVV10": 0.0, "optB88-vdW": 0.0, "RPBE": 0.0}, {"member": "Pt(CH3)2(cod)", "note": "With shared crowding, 0 K. At 400 °C rev-vdW-DF2 favours solid C after Pt(CH3)2(cod), by 1.10 eV an atom. The model keeps such atoms on top, for another dose to remove, so a real film may be less pure, or that solid. As the precursor lands, a ligand already lets go of much of its hold on the metal, so its binding includes that, and its first barriers aren't those of the whole molecule. Whether a search finds such a form is partly chance, and can make similar precursors' binding differ by over 2 eV. The precursor's carbon has no sink in the model's main runs, so any that stays shuts the face, and limits the growth by assumption. A lack of deposition by the precursor alone, or a window's upper end, is therefore no sign that it's stable. In the other limit, if its carbon can also become graphite with no barrier, which may be too easy, the precursor alone first goes on depositing at 450 °C in rev-vdW-DF2.", "rev-vdW-DF2": 25.0, "r²SCAN+rVV10": 75.0, "optB88-vdW": 0.0, "RPBE": 0.0}, {"member": "Pt(CH3)3Cp", "note": "With shared crowding, 0 K. At 400 °C rev-vdW-DF2 favours solid C after Pt(CH3)3Cp, by 0.96 eV an atom. The model keeps such atoms on top, for another dose to remove, so a real film may be less pure, or that solid. As the precursor lands, a ligand already lets go of much of its hold on the metal, so its binding includes that, and its first barriers aren't those of the whole molecule. Whether a search finds such a form is partly chance, and can make similar precursors' binding differ by over 2 eV. The precursor's carbon has no sink in the model's main runs, so any that stays shuts the face, and limits the growth by assumption. A lack of deposition by the precursor alone, or a window's upper end, is therefore no sign that it's stable. In the other limit, if its carbon can also become graphite with no barrier, which may be too easy, the precursor alone first goes on depositing at 425 °C in rev-vdW-DF2.", "rev-vdW-DF2": 25.0, "r²SCAN+rVV10": 50.0, "optB88-vdW": 0.0, "RPBE": 0.0}, {"member": "Pt(MeCp)(CH3)3", "note": "The precursor's carbon has no sink in the model's main runs, so any that stays shuts the face, and limits the growth by assumption. A lack of deposition by the precursor alone, or a window's upper end, is therefore no sign that it's stable. In the other limit, if its carbon can also become graphite with no barrier, which may be too easy, the precursor alone first goes on depositing at 425 °C in rev-vdW-DF2. At 450 °C in r²SCAN+rVV10 the cycles don't settle, but swing, and their mean is given. Such swings need the model's uniform layer, and may not be real.", "rev-vdW-DF2": 0.0, "r²SCAN+rVV10": 0.0, "optB88-vdW": 0.0, "RPBE": 0.0}, {"member": "Pt(PF3)4", "note": "With shared crowding, 25 K.", "rev-vdW-DF2": 0.0, "r²SCAN+rVV10": 0.0, "optB88-vdW": 0.0, "RPBE": 0.0}, {"member": "Pt(acac)2", "note": "With shared crowding, 0 K. The precursor's own deposition leaves 0 K of rev-vdW-DF2's window if its carbon can also become graphite with no barrier. At 350 °C rev-vdW-DF2 favours solid C after Pt(acac)2, by 1.08 eV an atom. The model keeps such atoms on top, for another dose to remove, so a real film may be less pure, or that solid. The precursor's carbon has no sink in the model's main runs, so any that stays shuts the face, and limits the growth by assumption. A lack of deposition by the precursor alone, or a window's upper end, is therefore no sign that it's stable. In the other limit, if its carbon can also become graphite with no barrier, which may be too easy, the precursor alone first goes on depositing at 175 °C in rev-vdW-DF2.", "rev-vdW-DF2": 125.0, "r²SCAN+rVV10": 125.0, "RPBE": 0.0}, {"member": "PtF6", "note": "With shared crowding, 0 K. At 125 °C rev-vdW-DF2 favours solid PtF5 after PtF6, by 0.21 eV an atom. The model keeps such atoms on top, for another dose to remove, so a real film may be less pure, or that solid. That rate is an upper bound, and the pressure can be several powers of ten off, so any etching, onset or end of growth there is unsure.", "rev-vdW-DF2": 25.0, "r²SCAN+rVV10": 125.0, "RPBE": 0.0}]}]}